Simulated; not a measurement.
{"reaction": "TaCl5 + SiH3N(CH3)2 → Ta(N(CH3)2)Cl4 + SiH3Cl", "what": "Exchange of ligands in the gas: Cl on Ta changes places with N(CH3)2 on the Si of SiH3N(CH3)2.", "about": "One reaction of two uncharged molecules in the gas. The first is a precursor for atomic layer or chemical vapour deposition, a fragment of one or the product of its earlier exchanges, and the other a co-reactant, etchant, by-product or radical that it may meet. Such reactions run where doses overlap, and are only analogues of those on a surface. The reaction was listed by rule, so the same pair may react faster in another way, and its molecules may never have been made. Each is taken as a monomer, though some, such as BH3 and many of Al's, dimerise. Formulas show which atoms are joined, and no multiple bonds.", "method": {"program": "PySCF 2.15.1, in Gaussian basis sets with density fitting. Elements beyond Kr have scalar-relativistic core potentials, and lighter ones no relativity.", "search": "The learned potential OrbMol-v2 searched each molecule's shapes, conformers and spins. It sought the path from random guesses with the bonds half made, and by drawing the free molecules together, and followed each saddle down on both sides. Isomers of one complex are taken to interconvert freely.", "structures": "The lowest few forms of each molecule and the lowest path's saddles were relaxed in ωB97X-D3(BJ), in def2-TZVP with def2-SVP on C and H. So were that path's intermediates, and the reactants' complex and the deepest one where the potential binds them by over 34 kJ/mol, in one whole spin. That functional also gave the harmonic vibrations (by finite differences), the dipoles, the Mayer bond orders and the Hirshfeld charges, whose free atoms are spherical, spin-restricted Hartree–Fock ones.", "energies": "Single points on those structures in def2-TZVPD, with no counterpoise correction. ωB97M-V is the main method, and each molecule has the spin that is lowest in it. Open shells are unrestricted, and so is a singlet saddle, pair's complex or molecule with a partly filled d shell, where ωB97X-D3(BJ) finds that lower. Those states were tested for stability only in that functional, from which the others start. The d⁰ molecules of Cr, Ru and Os were tested too, unless a doubt says otherwise, but are taken as open shells only where all four functionals prefer that by 8 kJ/mol or more, since exact exchange favours it. Other singlet molecules are restricted and untested. r²SCAN has no exact exchange, and usually puts barriers too low. Spin–orbit coupling is left out, but for the levels of free O, OH and halogen atoms, which are from separate first-order PBE0 runs in our DFT code.", "CCSD(T)": "On restricted Hartree–Fock orbitals with a frozen core, in def2-TZVPP, plus MP2's change on going to def2-QZVPP. It isn't extrapolated to a complete basis. Transition metals' outer s and p shells, and the d shells of Ga to Br and In to I, are correlated in these valence bases with no counterpoise correction, which overbinds their saddles and complexes (by up to 26 kJ/mol, or 39%, in a few tests in MP2).", "thermal_terms": "Ideal gases at 1 bar, of rigid rotors with unscaled harmonic vibrations, each in one conformer. The entropy of modes under about 100 cm⁻¹ is damped by Grimme's formula. All the methods share these terms.", "rates": "Transition-state theory from the free reactants over each saddle, with Eckart's tunnelling. That is in series with their meeting, as hard spheres 5 Å across, and with the products' parting, by detailed balance with such a meeting (or for a single product, with its falling apart at kT/h). They're forward rates, in the limit of high pressure, with any complex in a steady state. An error of 10 kJ/mol changes one eightfold at 300 °C. The shared entropies' error can be tenfold too, and isn't in the spread."}, "known_errors": ["Against measurements on small molecules, ωB97M-V missed three of our five marks. Its reaction enthalpies are off by 7 kJ/mol on average (8%) in 27 cases with no transition metal, which passed, and by 20 (24%) in 14 with one, which missed. Its 16 rates of abstraction are off threefold on average, which passed. Its 12 other rates are off twentyfold, and their changes between like cases by 106%, which missed. The worst are its only two of transition metals: Ti(NMe2)4 with NH3 is ten million times too slow, for no known reason, and Fe(CO)4 with H2, which changes spin, 20,000 times too fast. Its 20 activation energies are off by 7 kJ/mol (42%), which missed. In that order CCSD(T), which lacks that Ti case, is off by 6%, 16%, elevenfold, eightfold and 21%. Four more cases have no calculated rate. Nearly all the rates are of silanes and germanes, and none is of Mo, W, Ru, Rh or Ir, nor of an exchange between centres, a silylation, an addition to an oxo or a transfer of O.", "In 47 random cases with a rate, most of them small, a separate search from other random starts gave one over ten times higher in 1 (2%), by 300,000 times, and over ten times lower in 2.", "DFT refines only the potential's lowest saddle for a stage, unless that fails. "], "molecules": {"TaCl5": {"spin": "singlet", "reacting_bonds": ["Ta–Cl 2.27 Å, order 1.22"], "charges_e": ["Ta +0.61"], "dipole_D": 0.0, "symmetry_number": 6}, "SiH3N(CH3)2": {"spin": "singlet", "reacting_bonds": ["Si–N 1.72 Å, order 1.11"], "charges_e": ["Si +0.34"], "dipole_D": 1.06, "symmetry_number": 1}, "Ta(N(CH3)2)Cl4": {"spin": "singlet", "reacting_bonds": ["Ta–N 1.90 Å, order 1.35"], "charges_e": ["Ta +0.63"], "dipole_D": 4.71, "symmetry_number": 2}, "SiH3Cl": {"spin": "singlet", "reacting_bonds": ["Si–Cl 2.05 Å, order 1.13"], "charges_e": ["Si +0.34"], "dipole_D": 1.34, "symmetry_number": 3}}, "reaction_enthalpy_at_298_K_kJ_mol": {"ωB97M-V": -38.0, "PW6B95-D3(BJ)": -35.2, "PBE0-D3(BJ)": -35.7, "r²SCAN-D4": -33.7, "CCSD(T)": -44.1, "range": "10.4 kJ/mol, 28% of their mean size", "signs": "agree"}, "of_which_zero_point_kJ_mol": -0.2, "reaction_entropy_at_298_K_J_mol_K": 1.3, "ωB97M-V_reaction_free_energy_at_1_bar_kJ_mol": {"100 °C": -38.2, "200 °C": -38.0, "300 °C": -37.8, "400 °C": -37.6}, "paths": [{"whole_spin": "singlet", "tries": 192, "path": "The lowest found. A lower one may exist.", "stages": [{"saddle_between": "the reactants' complex and the products' complex, by descents on the potential, whose saddle is like this one", "imaginary_mode_cm-1": "145i", "enthalpy_over_the_free_reactants_at_298_K_kJ_mol": {"ωB97M-V": 5.8, "PW6B95-D3(BJ)": 3.8, "PBE0-D3(BJ)": 10.2, "r²SCAN-D4": 16.9, "range": "13.1 kJ/mol, 143% of their mean size", "signs": "agree"}, "of_which_zero_point_kJ_mol": 9.4, "entropy_at_298_K_J_mol_K": -204.0, "parting": ["Ta–Cl 2.60 Å, order 0.47", "Si–N 2.26 Å, order 0.38"], "forming": ["Ta–N 2.11 Å, order 0.76", "Si–Cl 2.19 Å, order 0.80"], "charge_on_the_first_reactants_atoms_e": 0.01, "structure_Å": "Ta 0.00 0.00 0.00; Cl 1.74 1.09 1.09; Cl -1.43 0.88 1.60; Cl -0.53 2.22 -1.23; Cl 0.64 -2.03 0.78; Cl -1.82 -0.89 -1.12; C 2.43 0.66 -1.83; H 3.12 0.14 -1.15; H 2.83 0.62 -2.85; H 2.36 1.71 -1.52; N 1.10 0.01 -1.80; C 1.21 -1.30 -2.46; H 1.97 -1.92 -1.96; H 0.25 -1.84 -2.44; H 1.51 -1.16 -3.51; Si -0.13 1.31 -3.18; H 1.19 1.58 -3.79; H -0.80 0.05 -3.53; H -0.99 2.34 -3.83"}], "lowest_complexes_found": [{"what": "the reactants' complex", "enthalpy_over_the_free_reactants_at_298_K_kJ_mol": {"ωB97M-V": -88.2, "PW6B95-D3(BJ)": -83.6, "PBE0-D3(BJ)": -78.6, "r²SCAN-D4": -72.7, "range": "15.5 kJ/mol, 19% of their mean size", "signs": "agree"}, "entropy_at_298_K_J_mol_K": -197.1, "parting": ["Ta–Cl 2.34 Å, order 1.07", "Si–N 1.81 Å, order 0.86"], "forming": ["Ta–N 2.41 Å, order 0.38", "Si–Cl 3.10 Å, order 0.08"], "charge_on_the_first_reactants_atoms_e": -0.15}]}], "rates": {"°C": [100, 200, 300, 400], "log10_rate_constant_cm3_per_molecule_and_s": {"ωB97M-V": [-17.9, -17.5, -17.2, -17.0], "PW6B95-D3(BJ)": [-17.6, -17.3, -17.0, -16.8], "PBE0-D3(BJ)": [-18.5, -18.0, -17.6, -17.3], "r²SCAN-D4": [-19.4, -18.7, -18.2, -17.8], "range": [1.8, 1.4, 1.2, 1.0]}, "ωB97M-V_log10_chance_per_collision": [-8.3, -8.0, -7.7, -7.5], "ωB97M-V_limited_at_300_°C_by": "a saddle", "ωB97M-V_tunnelling_factor_at_the_highest_saddle": [1.0, 1.0, 1.0, 1.0]}, "run_times": ["search over shapes, conformers and spins, with the learned potential OrbMol-v2, 4 runs (5 to 14 atoms): 12 to 59 s each on 4 vCPUs (AMD EPYC).", "ωB97X-D3(BJ) relaxations and vibrations, and single points in four functionals, in PySCF, 2 runs (6 to 14 atoms): 623 to 1,598 s each on 8 vCPUs (AMD EPYC).", "ωB97X-D3(BJ) relaxations and vibrations, and single points in four functionals, in PySCF, 2 runs (5 to 13 atoms): 37 to 245 s each on 4 vCPUs (AMD EPYC).", "search for a reaction's path, with the learned potential OrbMol-v2, 2 runs (19 atoms): 540 to 660 s each on 16 vCPUs (AMD EPYC, Intel Xeon).", "ωB97X-D3(BJ) saddle search and vibrations, and single points in four functionals, in PySCF (19 atoms): 2,025 s on 16 vCPUs (AMD EPYC).", "ωB97X-D3(BJ) relaxation of a complex, its vibrations, and single points in four functionals, in PySCF (19 atoms): 1,981 s on 16 vCPUs (AMD EPYC).", "CCSD(T) in a triple-zeta basis, and MP2 in that and a quadruple-zeta one, in PySCF (6 atoms): 460 s on 16 vCPUs (AMD EPYC).", "CCSD(T) in a triple-zeta basis, and MP2 in that and a quadruple-zeta one, in PySCF (13 atoms): 349 s on 8 vCPUs (AMD EPYC).", "CCSD(T) in a triple-zeta basis, and MP2 in that and a quadruple-zeta one, in PySCF (14 atoms): 3,337 s on 32 vCPUs (AMD EPYC).", "CCSD(T) in a triple-zeta basis, and MP2 in that and a quadruple-zeta one, in PySCF (5 atoms): 24 s on 4 vCPUs (AMD EPYC)."]}